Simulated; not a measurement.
{"property": "segregation of a dopant, solute or vacancy to a planar fault", "host": "ZnSe", "host_structure": "zinc-blende", "fault": "intrinsic stacking fault on (1 1 1)", "guest": "Cl on a site of Se, at a charge of +1", "series": ["Guests on sites of Se at the intrinsic stacking fault on (1 1 1) in zinc-blende ZnSe"], "definition": "A segregation energy is that of the cell with the guest at a site, less that with it at the reference, 12.7 Å from the fault's middle. A negative one means that the fault binds the guest. The cell has a uniform background of opposite charge, and no free carriers. The record is for this charge alone, which needn't be the stable one. The fault is polar: in r²SCAN an electron's potential energy steps by +0.013 eV across it, as the height rises towards the cation face. So a positive guest lies 0.013 eV higher anywhere below the fault, until free carriers screen the step. Its energies are shifted to count from the crystal on the other side, with the repeated cell's own field taken out. Every method takes r²SCAN's step, so they agree more than they otherwise would.", "method": "r²SCAN, with plane waves and PAW, in a fixed periodic cell of 192 sites, in which the faults lie 26 Å apart and the guest 13.9 Å from its images. The learned potential PET-MAD, which knows no charge, relaxed 20 starts, with the guest or its neighbours pushed off each site. r²SCAN relaxed every atom, from each ideal site, shaken and without symmetry. The plane waves faded out smoothly about a cutoff of 450 eV, with Gaussian smearing of 0.01 eV, and energies are taken to zero width. The k-mesh was 2×2×1, shifted off Γ. The DFT code's search for lower electronic states ran on each final structure, and included magnetic ones. HSE06 and PBEsol repeated the main sites as single points on r²SCAN's structures, at 390 and 390 eV. The structures were scaled by 0.994 for PBEsol, which brings the pure host to that functional's own volume. There is no spin–orbit coupling, and no vibration or temperature. Neighbours are listed out to 2.99 Å, or to 1.22 times the nearest one's distance if that is more.", "known_errors": "No segregation energy has been checked against a measurement. Wider or longer cells moved ten guests' energies by 0.003 eV (3%) on average, and at most by 0.019. A search with about three times the starts, and harder shakes, changed one of 32 cases drawn at random by over 0.01 eV: an interstitial H, by 0.08. None of those guests had a lone pair.", "segregation_energy_on_the_site_nearest_the_fault's_middle_eV": {"r2SCAN": -0.01, "HSE06": -0.006, "PBEsol": -0.009}, "agreement": "Every method is within 0.01 of zero.", "lowest_site_near_the_fault": {"height_ang": 2.87, "segregation_energy_eV": {"r2SCAN": -0.013, "HSE06": -0.012, "PBEsol": -0.012}}, "sites": [{"height_ang": -0.41, "segregation_energy_eV": {"r2SCAN": -0.01, "HSE06": -0.006, "PBEsol": -0.009}, "r2SCAN": {"without_the_guest": {"stacking": "hexagonal", "neighbours_ang": "4 Zn at 2.457", "bader_charge_e": -0.84}, "neighbours_ang": "2 Zn at 2.629, 1 Zn at 2.634, 1 Zn at 2.646", "move_off_the_site_ang": 0.0, "bader_charge_e": -0.68, "gap_on_a_mesh_that_misses_the_band_edges_eV": 2.51}}, {"height_ang": 2.87, "segregation_energy_eV": {"r2SCAN": -0.013, "HSE06": -0.012, "PBEsol": -0.012}, "r2SCAN": {"without_the_guest": {"stacking": "hexagonal", "neighbours_ang": "4 Zn at 2.455", "bader_charge_e": -0.84}, "neighbours_ang": "3 Zn at 2.628, 1 Zn at 2.648", "move_off_the_site_ang": 0.0, "bader_charge_e": -0.68, "gap_on_a_mesh_that_misses_the_band_edges_eV": 2.51}}, {"height_ang": -3.69, "segregation_energy_eV": {"r2SCAN": 0.01}, "r2SCAN": {"without_the_guest": {"stacking": "cubic", "neighbours_ang": "4 Zn at 2.455", "bader_charge_e": -0.84}, "neighbours_ang": "3 Zn at 2.631, 1 Zn at 2.639", "move_off_the_site_ang": 0.01, "bader_charge_e": -0.68, "gap_on_a_mesh_that_misses_the_band_edges_eV": 2.47}}, {"height_ang": -10.24, "segregation_energy_eV": {"r2SCAN": 0.012}, "r2SCAN": {"without_the_guest": {"stacking": "cubic", "neighbours_ang": "4 Zn at 2.454", "bader_charge_e": -0.84}, "neighbours_ang": "3 Zn at 2.629, 1 Zn at 2.639", "move_off_the_site_ang": 0.0, "bader_charge_e": -0.68, "gap_on_a_mesh_that_misses_the_band_edges_eV": 2.43}}, {"height_ang": 12.69, "role": "the reference", "stands_at_eV": 0.0, "r2SCAN": {"without_the_guest": {"stacking": "cubic", "neighbours_ang": "4 Zn at 2.454", "bader_charge_e": -0.84}, "neighbours_ang": "3 Zn at 2.629, 1 Zn at 2.640", "move_off_the_site_ang": 0.0, "bader_charge_e": -0.67, "gap_on_a_mesh_that_misses_the_band_edges_eV": 2.43}}], "clean_fault_r2SCAN": {"energy_mJ_per_m2": 18.9, "expansion_along_the_normal_ang": 0.024, "volume_for_each_site_ang3": 22.77}, "perfect_crystal_r2SCAN": {"space_group": "F-43m (216)", "unstrained_cell_to_which_the_indices_refer": {"a_ang": 5.667, "b_ang": 5.667, "c_ang": 5.667, "alpha": 90.0, "beta": 90.0, "gamma": 90.0}, "bulk_modulus_at_fixed_shape_and_sites_GPa": 65, "unstrained_gap_eV": 1.88}, "structures_r2SCAN": {"about": "The atoms are those nearest the guest, in Å from it, with z along the fault's normal.", "cell_ang": [[12.021, -6.94, 0.0], [0.0, 13.88, 0.0], [0.0, 0.0, 26.197]], "at_a_height_of_-0.41_ang": ["Cl 0.000 0.000 0.000", "Zn -2.146 1.238 0.876", "Zn 2.150 1.238 0.877", "Zn 0.002 -2.483 0.877", "Zn 0.002 -0.002 -2.646", "Se -1.983 3.476 -0.016", "Se 1.986 3.476 -0.016", "Se -4.003 -0.022 -0.016", "Se -2.018 -3.459 -0.016", "Se 4.006 -0.023 -0.016", "Se 2.022 -3.459 -0.016", "Se -1.997 1.152 3.284", "Se -2.014 1.162 -3.271", "Se 2.000 1.151 3.284", "Se 2.018 1.162 -3.271", "Se 0.002 -2.310 3.284", "Se 0.002 -2.330 -3.271", "Zn 0.002 -0.002 4.118"], "at_the_reference": ["Cl 0.000 0.000 0.000", "Zn -2.146 -1.239 0.876", "Zn 0.000 2.478 0.876", "Zn 2.147 -1.239 0.876", "Zn 0.000 0.000 -2.640", "Se -1.988 -1.148 3.277", "Se 0.000 2.296 3.277", "Se 1.988 -1.148 3.277", "Se 2.016 3.460 -0.015", "Se 4.004 0.016 -0.015", "Se -1.988 -3.475 -0.015", "Se 1.989 -3.476 -0.015", "Se -4.004 0.016 -0.015", "Se -2.016 3.460 -0.015", "Se 2.015 1.163 -3.263", "Se 0.000 -2.327 -3.263", "Se -2.015 1.163 -3.263"]}, "run_times": ["r²SCAN relaxation of the perfect crystal, in the DFT code (2 atoms): 9 s on 8 vCPUs (AMD EPYC).", "r²SCAN relaxation of a fault, with single points of it and of the perfect crystal, in the DFT code, 2 runs (16 to 28 atoms): 96 to 167 s each on 16 vCPUs (AMD EPYC).", "a search of a guest's sites and forms on the learned potential PET-MAD (192 atoms): 57 s on 16 vCPUs (Intel Xeon).", "r²SCAN runs of the wide cell without a guest, in the DFT code, 2 runs (192 atoms): 77 to 373 s each on 16 vCPUs (AMD EPYC, AMD EPYC 9755).", "r²SCAN relaxation and single point of a guest at one site, in the DFT code, 5 runs (192 atoms): 604 to 1,524 s each on 16 vCPUs (AMD EPYC, Intel Xeon).", "HSE06 single points on r²SCAN's structures, in the DFT code (192 atoms): 100 s on one H100.", "PBEsol search for the perfect crystal's volume, in the DFT code (2 atoms): 4 s on 8 vCPUs (AMD EPYC).", "PBEsol single points on r²SCAN's structures, in the DFT code, 3 runs (192 atoms): 249 to 449 s each on 16 vCPUs (AMD EPYC, AMD EPYC 9755, Intel Xeon 6975P-C)."]}